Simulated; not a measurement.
{"formula": "Ta4NiP", "space_group": "I422", "property": "orbital make-up of the electronic states", "method": {"name": "r²SCAN, with Löwdin's projections of the states", "program": "our DFT code", "known_error": "In our tests on 61 crystals, our DFT code and VASP agreed within 0.05 eV on a centre and 1 point on a share nine times in ten, but another choice of orbitals often changes a share by 10 to 60% of itself, and typically moves a centre by 0.1 eV, or by 0.3 for an early metal's d and 0.7 for a metal's p."}, "notes": ["Our DFT code projects the states on free atoms' orbitals, made orthogonal by Löwdin's method, and our own script averages over energy, so counts and shares are approximate.", "A shell's centre is the mean energy of the middle 80% of its filled states, over all its element's atoms, and its marks are the means around their 10% and 90% points. Its count includes its share of the bonds, so a formally empty shell has one too.", "Energies are from the Fermi level, and states are counted down to −12 eV, or −17 for Ta 5d and P 3p. A shell may have gaps between its marks, so its centre is a mean and needn't be a level. Weight in a distant band can pull a mark far out, and the centre too.", "Densities of states are of both spins, and are converged to about 5%, except beside narrow peaks and in dips. Those at the Fermi level are averaged over about 0.1 eV, so beside a steep edge they take in its tail.", "The rest of the states lies in shells that aren't named, such as most elements' outer s, or in no orbital, as between the atoms. Most metals' empty p shells aren't projected on, so their neighbours' counts and shares take in part of that weight.", "These states are calculated without spin–orbit coupling, which would split Ta 5d."], "caution": "The crystal's structure or ground state is in some doubt; see the notes after the results.", "structure": {"cell": {"a": 6.124, "c": 4.927}, "sites": [["Ta", "8j", 0.1604, 0.6604, 0.25], ["Ni", "2a", 0, 0, 0], ["P", "2b", 0, 0, 0.5]], "relaxed_in": "r²SCAN", "starting_structure": "a guess, made by putting other elements into another crystal's structure, and relaxing or resizing it with learned potentials"}, "values": {"filled_shells": {"Ta 5d": {"electrons_per_atom": 4.1, "centre_eV": -2.56, "lower_mark_eV": -5.7, "upper_mark_eV": -0.7}, "Ni 3d": {"electrons_per_atom": 8.7, "centre_eV": -2.85, "lower_mark_eV": -4.2, "upper_mark_eV": -1.2}, "P 3p": {"electrons_per_atom": 3.6, "centre_eV": -5.67, "lower_mark_eV": -7.4, "upper_mark_eV": -2.8}}, "states_at_the_fermi_level_per_eV_per_atom": 0.5, "mean_states_per_eV_per_atom_in_ranges_from_the_fermi_level": {"−1.5 to 0 eV": 0.74, "−0.3 to 0 eV": 0.44, "0 to 0.3 eV": 0.67, "0 to 1.5 eV": 0.62}, "shares_at_the_fermi_level_percent": {"Ta 5d": 73, "Ni 3d": 15, "P 3p": 2, "the rest": 10}, "states_at_the_fermi_level_per_eV_per_atom_of_its_element": {"Ta 5d": 0.55, "Ni 3d": 0.46, "P 3p": 0.053}}, "ground_state": {"method": "r²SCAN", "program": "our DFT code", "energy_above_hull_meV_per_atom": 9, "magnetic_order": "none"}, "notes_on_the_results": {"notes": ["Within 1.5 eV of the Fermi level the density of states, per eV and atom and averaged over about 0.1 eV, is highest (1.20) at −1.15 eV. It stays above half of that from −2.73 to −0.48 eV, which reaches beyond those 1.5 eV. Within 1.5 eV of the Fermi level it is lowest (0.40) at +0.85 eV.", "The remaining notes are on the crystal's structure and ground state.", "The crystal lies 9 meV per atom above another structure of this formula, one from our own calculations in space group P4/nbm."]}, "run_times": {"this_property": ["Our DFT code, r²SCAN single point with density of states (6 atoms, 9×9×9 k-mesh, 17×17×17 k-mesh for the density of states): 20 s on 16 vCPUs (AMD EPYC)."]}}